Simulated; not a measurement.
{"formula": "Ra2ThO4", "space_group": "Pbam", "property": "band gap", "method": {"name": "HSE06, without phonons or spin–orbit coupling, but for the values that name the coupling", "program": "dft", "known_error": "In our tests on crystals other than halides to which it gave 4 to 6 eV, HSE06 missed 14 measured band gaps by 0.4 eV on average, nearly always too narrow, and 28 edges of absorption by as much, either way."}, "notes": ["HSE06's band edges were sought on its k-mesh, at points where the ground state's bands lie at or near their edges, and where its own levels pointed to a narrower gap. So a place that symmetry doesn't fix is usually taken from those bands, and is only rough.", "The change that spin–orbit coupling makes to the gap is from HSE06 made self-consistent with it.", "Coordinates of k are in the reciprocal axes of the conventional cell.", "The remaining notes are on the crystal's structure and ground state.", "Nearly all the compounds of Ra from which the hull is built are copies of like elements' compounds, so a missing competing phase is likelier than usual."], "structure": {"cell": {"a": 6.662, "b": 11.376, "c": 3.789}, "sites": [["Ra", "4g", 0.0545, 0.3223, 0], ["Th", "2b", 0, 0, 0.5], ["O", "4g", 0.2084, 0.043, 0], ["O", "4h", 0.1372, 0.8164, 0.5]], "relaxed_in": "r²SCAN", "starting_structure": "a guess, made by putting other elements into another crystal's structure, with its cell estimated from like compounds, by learned potentials and a fit to DFT's volumes"}, "values": {"band_gap_eV": 4.14, "gap_type": "indirect", "valence_top_at": "near k = (0.15, 0, 0.38)", "conduction_bottom_at": "Γ", "least_direct_gap_eV": 4.3, "least_direct_gap_at": "Γ", "band_gap_with_spin_orbit_eV": 3.93, "least_direct_gap_with_spin_orbit_eV": 4.05}, "ground_state": {"method": "r²SCAN", "program": "dft", "energy_above_hull_meV_per_atom": 2, "band_gap_eV": 3.27, "band_gap_with_spin_orbit_eV": 3.08, "magnetic_order": "none"}, "run_times": {"this_property": ["HSE06 single point with band energies (14 atoms, 30 k-points, bands at 7 k-points): 19 s on 32 vCPUs (AMD EPYC).", "HSE06 single point with band energies (14 atoms, 18 k-points, bands at 2 k-points): 16 s on 16 vCPUs (AMD EPYC).", "HSE06+SOC single point with band energies (14 atoms, 18 k-points, bands at 2 k-points): 18 min on 32 vCPUs (AMD EPYC).", "Together these used 9.8 vCPU-hours."]}}